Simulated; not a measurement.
{"interface": "coherent interface of Al(111) with Ti-terminated TiN(111)", "series": ["Clean interfaces of Al(111) with liners and caps", "Clean interfaces of conductors with Ti-terminated TiN(111)"], "method": "Plane-wave PAW r²SCAN in our DFT code, at 0 K, with a smooth cutoff centred on 510 eV. The cell is a superlattice of 156 atoms and 83 Å², with no vacuum. The wire, Al, has its own lattice, and its partner is strained to fit. The atoms and the period were relaxed with 3×3 k-points in the plane and 0.25 eV of Gaussian smearing. The works are from single points with 4×4 k-points and 0.2 eV, extrapolated to no smearing, each with a search for lower electronic states, magnetic ones included. The superlattice's k-points are staggered along z on purpose, for which our DFT code can warn of an asymmetric mesh. A parted cell has 13 Å of vacuum and a dipole correction, and was shaken and relaxed, with the atoms at the superlattice's second interface held. No reconstruction of a bare face was searched for. r²SCAN+rVV10, PBEsol and RPBE are single points on those structures, scaled to their own volumes of Al.", "search": "The learned potentials PET-MAD-XS and PET-MAD proposed forms of a slab, in two independent searches. They made 44 relaxations and 96 short anneals, over translations of one crystal and over the number of Al atoms at the interface. DFT's low forms then had 8 anneals of 20 ps on another learned potential. The orientation and the partner's termination were chosen, and not searched. The interface was kept sharp, so mixing and reaction weren't tried. r²SCAN relaxed 7 of the forms. The lowest (on the finer mesh, where several were close), or a more symmetric one within 0.03 eV of it, was closed into the superlattice, whose second interface is as cut. That was relaxed again when shaken, and with the potential's likeliest vacancies and extra Al atoms. Nothing there was over 0.05 eV lower.", "known_errors": "On the same structures of nine interfaces with small repeats and no magnetic metal, two of them with compound wires, VASP's r²SCAN (with rVV10 for one), on other k-points, gave works of separation within 0.05 J/m², and within 1.4%, of our DFT code's. In 12 interfaces with elemental wires that were drawn at random, and in five on SiO2, further anneals of twice the length, from another seed, found no form over 0.05 eV lower. No conductor's thickness was tested. A real liner is often amorphous, off its formula, oxidised or mixed with the wire, and a small cell has no widely spaced misfit dislocations.", "lab_check": "This sort missed its lab check, of works of adhesion. Differences between pairs were off by 1.35 J/m², or 143% of their measured size. Ours was the weakest of the one to three interfaces that we calculated for a pair. Those are at 0 K, and their bare faces can be far more reactive than real ones, while most measurements were made hot.", "doubts": ["The partner is strained by up to 5.6%, which a thick film wouldn't be.", "Some of these results are doubtful; see the notes after them."], "works": {"about": "The work of adhesion parts the two materials, and leaves a perfect face of Al. It's also the work of separation. The last work parts the wire itself, and leaves its 12 nearest atoms in the cell on the partner, in the nearest minimum.", "work_of_adhesion_J_m2": {"r²SCAN": 4.18, "r²SCAN+rVV10": 4.59, "PBEsol": 4.28, "RPBE": 3.63}, "work_of_parting_within_the_wire_J_m2": {"r²SCAN": 1.93, "r²SCAN+rVV10": 2.26, "PBEsol": 2.06, "RPBE": 1.64}, "weaker_cut_by_the_works_of_separation_and_of_parting": {"within the wire": ["r²SCAN", "r²SCAN+rVV10", "PBEsol", "RPBE"]}}, "r²SCAN": {"surface_cells_of_wire_and_partner": [1, 1], "angle_between_their_shortest_lattice_vectors_deg": 0.0, "wire_strain_percent": 0, "partner_principal_strains_percent": [-5.6, -5.6], "wire_thickness_A": 13.8, "partner_thickness_A": 9.7, "wire_atoms_in_a_full_layer": 12, "wire_atoms_added_at_the_interface": 0, "wires_outer_layers": [{"atoms": 12, "spacing_from_the_partners_first_layer_A": 2.26}], "pairs_across_the_interface": {"Al-N": {"shortest_A": 3.83}, "Al-Ti": {"shortest_A": 2.79, "within_3.37_A": {"pairs_per_nm2": 43.4, "mean_A": 2.79}}}, "layers": {"the wire's first layer": {"Al": {"atoms": 12, "range_of_heights_A": 0.0}}, "the partner's first layer": {"Ti": {"atoms": 12, "range_of_heights_A": 0.0}}, "the wire's middle": {"Al": {"atoms": 24}}, "the partner's middle": {"N": {"atoms": 12}, "Ti": {"atoms": 24}}}, "work_functions_of_the_bare_faces_eV": {"wire": 4.02, "partner, as strained": 4.61}, "sum_of_the_sizes_of_the_atoms_moments_muB": {"joined": 0.0, "parted between the materials": 11.8, "parted within the wire": 0.0}, "with_more_or_fewer_of_the_wires_atoms": {"about": "These are on the relaxations' mesh, with atoms taken from or given to bulk Al. The search's slabs have only about 8 Å of the wire, with a free face, and could slide and rebuild. The defects began in the wire's first two layers, and were relaxed with the period and the second interface held, so the two can differ.", "lowest_formation_energy_found_in_the_superlattice_eV": {"vacancy": 0.65, "extra atom": 3.43}, "lowest_slab_found_by_atoms_added_eV": {"-1": 1.52, "0": 0.0, "+1": 2.41}}}, "structure": {"about": "The superlattice's repeat, relaxed in r²SCAN, in Å. The interface is at z = 11.79, with the wire below it, and x is the wire's [-101].", "cell": [[2.825, 0.0, 0.0], [-1.412, 2.446, 0.0], [1.412, -0.815, 23.588]], "atoms": ["Al 0.005 1.630 1.424", "Al 1.417 0.814 3.715", "Al 2.830 -0.001 6.032", "Al 0.005 1.630 8.323", "Al 1.417 0.814 10.662", "Ti 2.830 -0.001 12.926", "N 0.005 1.630 14.128", "Ti 1.417 0.814 15.372", "N 2.830 -0.001 16.668", "Ti 0.005 1.630 17.963", "N 1.417 0.814 19.207", "Ti 2.830 -0.001 20.409", "Al 0.005 1.630 22.674"]}, "notes_on_the_results": {"doubts": ["For the parted cell our DFT code warned of lost_moment (in PBEsol)."]}, "run_times": ["search for the interface's forms with the learned potentials PET-MAD-XS and PET-MAD, 2 runs (132 atoms): 766 to 803 s each on 16 vCPUs (AMD EPYC).", "r²SCAN relaxation of a bulk crystal, in our DFT code, 2 runs (4 to 8 atoms): 8 to 11 s each on 8 vCPUs (AMD EPYC).", "r²SCAN relaxation, in our DFT code, 3 runs (131 to 132 atoms): 34 to 84 s each on 16 vCPUs (AMD EPYC).", "r²SCAN relaxation, in our DFT code, 13 runs (132 to 157 atoms): 10 to 25 s each on one H200.", "anneals by molecular dynamics, and relaxations with a learned potential, and not DFT, 2 runs (131 to 132 atoms): 361 s each on one shared H100.", "r²SCAN single point, in our DFT code, 5 runs (132 to 156 atoms): 9 to 66 s each on one H200.", "search for the second interface's translation with the learned potential PET-MAD (156 atoms): 43 s on 8 vCPUs (AMD EPYC).", "search for vacancies and extra atoms with the learned potential PET-MAD (156 atoms): 142 s on 16 vCPUs (AMD EPYC).", "r²SCAN+rVV10 relaxation of a bulk crystal, in our DFT code (4 atoms): 7 s on 8 vCPUs (AMD EPYC).", "r²SCAN+rVV10 single point, in our DFT code, 3 runs (156 atoms): 28 to 86 s each on one H200.", "PBEsol relaxation of a bulk crystal, in our DFT code (4 atoms): 7 s on 8 vCPUs (AMD EPYC).", "PBEsol single point, in our DFT code, 3 runs (156 atoms): 15 to 32 s each on one H200.", "RPBE relaxation of a bulk crystal, in our DFT code (4 atoms): 8 s on 8 vCPUs (AMD EPYC).", "RPBE single point, in our DFT code, 3 runs (156 atoms): 21 to 40 s each on one H200.", "r²SCAN single point, in our DFT code (156 atoms): 79 s on one H100."]}